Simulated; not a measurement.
{"formula": "Fr2PtI6", "space_group": "Fm-3m", "property": "orbital make-up of the electronic states", "method": {"name": "r²SCAN+rVV10, with Löwdin's projections of the states", "program": "our DFT code", "known_error": "In our tests on 61 crystals, our DFT code and VASP agreed within 0.05 eV on a centre and 1 point on a share nine times in ten, but another choice of orbitals often changes a share by 10 to 60% of itself, and typically moves a centre by 0.1 eV, or by 0.3 for an early metal's d and 0.7 for a metal's p."}, "notes": ["Our DFT code projects the states on free atoms' orbitals, made orthogonal by Löwdin's method, and our own script averages over energy, so counts and shares are approximate.", "A shell's centre is the mean energy of the middle 80% of its filled states, over all its element's atoms, and its marks are the means around their 10% and 90% points. Its count includes its share of the bonds, so a formally empty shell has one too.", "Energies are from the valence-band top, and states are counted down to −12 eV, or −17 for I 5p. A shell may have gaps between its marks, so its centre is a mean and needn't be a level. Weight in a distant band can pull a mark far out, and the centre too.", "The shares of the highest filled and the lowest empty state are means over any states that are degenerate with them. Those within 0.3 eV can differ, since a flatter band nearby can outweigh that state.", "The rest of the states lies in shells that aren't named, such as most elements' outer s, or in no orbital, as between the atoms. Most metals' empty p shells aren't projected on, so their neighbours' counts and shares take in part of that weight.", "These states are calculated without spin–orbit coupling, which would split I 5p and Pt 5d.", "The remaining notes are on the crystal's structure and ground state.", "Nearly all the compounds of Fr from which the hull is built are copies of like elements' compounds, so a missing competing phase is likelier than usual.", "With spin–orbit coupling a gap in r²SCAN+rVV10 is usually too narrow, so it needn't be nearer the real one than the gap without."], "caution": "The crystal's structure or ground state is in some doubt; see the notes after the results.", "structure": {"cell": {"a": 11.431}, "sites": [["Fr", "8c", 0.25, 0.25, 0.25], ["Pt", "4a", 0, 0, 0], ["I", "24e", 0.236, 0, 0]], "relaxed_in": "r²SCAN+rVV10", "starting_structure": "a guess, made by putting other elements into another crystal's structure, with its cell estimated from like compounds, by learned potentials and a fit to DFT's volumes"}, "values": {"filled_shells": {"Pt 5d": {"electrons_per_atom": 8.7, "centre_eV": -3.56, "lower_mark_eV": -4.5, "upper_mark_eV": -1.1}, "I 5p": {"electrons_per_atom": 5.3, "centre_eV": -1.54, "lower_mark_eV": -4.1, "upper_mark_eV": -0.4}}, "shares_within_0.3_eV_of_the_valence_band_top_percent": {"I 5p": 99, "the rest": 1}, "shares_within_0.3_eV_of_the_conduction_band_bottom_percent": {"I 5p": 60, "Pt 5d": 32, "the rest": 7}, "shares_of_the_highest_filled_state_percent": {"I 5p": 100}, "shares_of_the_lowest_empty_state_percent": {"I 5p": 57, "Pt 5d": 35, "the rest": 8}}, "ground_state": {"method": "r²SCAN+rVV10", "program": "our DFT code", "energy_above_hull_meV_per_atom": 0, "magnetic_order": "none"}, "notes_on_the_results": {"notes": ["The remaining notes are on the crystal's structure and ground state.", "In our tests on compounds of Rh, Ir, Pd, Pt or Au with oxygen or a halogen, so narrow a gap in r²SCAN+rVV10 was typically 45 to 65% narrower than HSE06's, which may itself be too wide."]}, "run_times": {"this_property": ["Our DFT code, r²SCAN+rVV10 single point with density of states (9 atoms, 5×5×5 k-mesh, 9×9×9 k-mesh for the density of states): 39 s on 16 vCPUs (Intel Xeon)."]}}